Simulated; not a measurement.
{"series": "The slip by 1/3[1 1 -2 0] on (0 0 0 1) in C40 crystals", "what_changes": "the crystal", "about": "These values are gathered from the members' own records, and the series may have further members that aren't given here. A pair of members is compared in the methods that have both. The methods disagree on it if two put it in opposite orders, each by more than any stated margin, and it's otherwise too close to tell if one is within that margin. Signs are counted likewise. A percentage is null where the mean size is within the margin. Agreement between methods doesn't show that they're right.", "quantities": [{"quantity": "the highest energy on the straight path, in mJ/m²", "methods_and_checks": ["r²SCAN relaxed a member in the DFT code, with plane waves and PAW, and any other functional is a single point on that structure, scaled to its own volume but for HSE06 and TASK. The energy of slip hasn't been checked against measurements."], "members": [{"member": "TiSi2", "r2SCAN": 1498.0, "PBEsol": 1478.0, "RPBE": 1356.0, "LDA": 1496.0}, {"member": "VSi2", "note": "For 2 of the structures r²SCAN's search found a state with moments on most atoms of an element, of up to 0.8 μB, and up to 0.8 meV an atom lower. The host isn't a magnet, so that was taken as the functional's error, and the state without spin is given. Other structures kept more local moments, so their energies may be too low against these. r²SCAN gave atoms moments of up to 0.59 μB, though the host isn't a magnet. It tends to overstate metals' magnetism.", "r2SCAN": 2271.0, "PBEsol": 2197.0, "RPBE": 2009.0, "LDA": 2251.0}, {"member": "NbSi2", "r2SCAN": 2168.0, "PBEsol": 2101.0, "RPBE": 1949.0, "LDA": 2131.0}, {"member": "TaSi2", "r2SCAN": 2248.0, "PBEsol": 2137.0, "RPBE": 1964.0, "LDA": 2183.0}], "agreement": {"margin": 5.0, "all methods": {"on_each_member's_sign": {"agree": 4, "disagree": 0}, "on_each_pair's_order": {"agree": 6, "disagree": 0}}, "PBEsol against r2SCAN": {"on_each_member's_sign": {"agree": 4, "disagree": 0}, "on_each_pair's_order": {"agree": 6, "disagree": 0}, "mean_difference": -68.0, "mean_absolute_difference_as_percent_of_the_mean_size": 3.3, "mean_absolute_difference_in_changes_between_members_as_percent_of_their_mean_size": 11.7}, "RPBE against r2SCAN": {"on_each_member's_sign": {"agree": 4, "disagree": 0}, "on_each_pair's_order": {"agree": 6, "disagree": 0}, "mean_difference": -227.0, "mean_absolute_difference_as_percent_of_the_mean_size": 11.1, "mean_absolute_difference_in_changes_between_members_as_percent_of_their_mean_size": 19.5}, "LDA against r2SCAN": {"on_each_member's_sign": {"agree": 4, "disagree": 0}, "on_each_pair's_order": {"agree": 6, "disagree": 0}, "mean_difference": -31.0, "mean_absolute_difference_as_percent_of_the_mean_size": 1.5, "mean_absolute_difference_in_changes_between_members_as_percent_of_their_mean_size": 8.6}}}]}